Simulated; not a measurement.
{"material": "amorphous Si₈₃Sr₁₇ oxynitride with 19% N", "family": "silicate, aluminate and oxynitride glasses", "design": {"Al": 0, "Mg": 0, "Sr": 17, "La": 0, "Y": 0, "Sc": 0, "Ta": 0, "Ti": 0, "nitrogen": 19}, "nominal_atomic_percent": {"Si": 31.07, "Sr": 6.36, "O": 50.68, "N": 11.89}, "method": "One small cell of this glass, which a learned potential quenched from the melt. r²SCAN in the DFT code relaxed the atoms without spin, in a cell whose volume the potential had set, and HSE06 was run on the result. A gap lies between a cell's highest filled and lowest empty levels at Γ, so tail and defect states count. The formation energy is from the elements' crystals and O₂ and N₂ molecules, with no correction. The quench is many orders of magnitude faster than any real melt's, and the glass has no hydrogen or pores, so a deposited film may be denser or lighter. This composition may crystallise, unmix or lose nitrogen when it is really melted.", "check_against_measurements": "None of these values has been checked against measurements.", "atoms_in_the_cell": {"N": 10, "O": 42, "Si": 26, "Sr": 5}, "shows_crystalline_order": false, "formation_energy_ev_per_atom": -2.563, "r2scan_gap_ev": 3.822, "hse06_gap_ev": 4.801, "relaxation": {"converged": true, "steps": 7, "energy_change_ev": -0.129, "largest_force_left_ev_per_angstrom": 0.041}, "structure_from_the_learned_potential": {"cubic_cell_side_angstrom": 10.524, "positions_angstrom": {"N": [[8.604, 5.41, 1.208], [4.258, 8.267, 0.901], [8.895, 4.626, 4.211], [6.862, 3.463, 2.712], [6.4, 1.981, 8.86], [1.665, 10.459, 9.338], [1.345, 10.199, 3.516], [6.957, 6.278, 2.857], [2.403, 5.585, 3.613], [6.478, 5.34, 5.4]], "O": [[2.738, 0.568, 1.299], [0.364, 1.612, 1.643], [4.73, 7.152, 4.251], [5.413, 8.745, 8.968], [7.153, 7.869, 5.139], [5.566, 1.463, 2.571], [1.433, 9.73, 6.2], [9.772, 8.223, 5.073], [1.741, 7.747, 10.339], [10.185, 3.553, 10.419], [4.11, 1.041, 9.466], [3.041, 5.739, 0.951], [0.753, 7.217, 7.306], [0.381, 4.521, 6.957], [7.829, 4.19, 9.402], [1.472, 3.89, 1.89], [3.806, 5.364, 5.964], [10.095, 8.867, 9.214], [7.64, 1.702, 0.761], [5.446, 6.859, 7.252], [7.979, 10.323, 9.366], [6.905, 7.671, 0.388], [4.916, 2.746, 4.762], [8.944, 8.048, 2.076], [1.017, 1.642, 5.419], [8.371, 8.691, 7.285], [5.656, 4.242, 7.746], [3.841, 6.614, 9.268], [4.077, 3.752, 2.425], [0.565, 9.54, 1.118], [3.231, 8.373, 7.464], [3.739, 2.287, 7.186], [7.989, 3.596, 6.844], [2.324, 7.551, 5.208], [5.402, 0.718, 6.713], [9.823, 5.798, 9.114], [8.112, 0.985, 3.347], [2.002, 2.456, 10.209], [8.86, 6.159, 6.581], [6.029, 10.275, 0.405], [3.434, 0.589, 4.955], [9.601, 0.483, 7.471]], "Si": [[7.031, 3.465, 8.222], [1.212, 0.24, 1.968], [7.246, 1.799, 2.339], [5.657, 8.693, 0.065], [3.239, 7.157, 0.173], [10.357, 5.88, 7.57], [7.869, 7.032, 1.565], [4.918, 1.482, 8.145], [1.795, 0.29, 4.995], [2.826, 4.801, 2.226], [9.069, 9.773, 8.327], [4.367, 1.623, 5.799], [0.853, 2.9, 0.769], [2.664, 0.904, 10.179], [5.285, 2.993, 3.168], [8.556, 7.777, 5.978], [7.924, 4.815, 2.788], [6.324, 6.705, 4.34], [0.928, 9.161, 10.059], [9.098, 4.792, 10.217], [5.304, 5.373, 6.635], [1.865, 8.214, 6.62], [6.994, 0.821, 10.091], [8.077, 4.771, 5.664], [3.338, 6.358, 4.725], [4.471, 7.675, 8.225]], "Sr": [[0.725, 3.888, 4.548], [4.401, 9.836, 2.782], [0.487, 7.734, 3.06], [9.367, 0.138, 5.061], [0.766, 2.105, 7.864]]}}, "structure_relaxed_by_dft": {"cubic_cell_side_angstrom": 10.524, "positions_angstrom": {"N": [[8.597, 5.44, 1.209], [4.245, 8.292, 0.894], [8.888, 4.654, 4.195], [6.869, 3.461, 2.693], [6.413, 1.973, 8.852], [1.641, 10.443, 9.329], [1.432, 10.18, 3.494], [6.928, 6.289, 2.839], [2.426, 5.563, 3.621], [6.476, 5.32, 5.402]], "O": [[2.741, 0.552, 1.266], [0.397, 1.627, 1.666], [4.739, 7.139, 4.277], [5.388, 8.777, 8.955], [7.179, 7.848, 5.13], [5.594, 1.434, 2.585], [1.431, 9.713, 6.181], [9.767, 8.237, 5.087], [1.715, 7.749, 10.374], [10.201, 3.565, 10.471], [4.097, 1.018, 9.411], [3.039, 5.767, 0.971], [0.761, 7.209, 7.315], [0.387, 4.522, 6.956], [7.87, 4.16, 9.407], [1.503, 3.893, 1.897], [3.817, 5.335, 5.979], [10.068, 8.833, 9.244], [7.657, 1.698, 0.755], [5.443, 6.859, 7.26], [7.983, 10.319, 9.386], [6.881, 7.683, 0.369], [4.916, 2.737, 4.733], [8.882, 8.089, 2.085], [0.984, 1.616, 5.396], [8.353, 8.699, 7.292], [5.678, 4.258, 7.769], [3.835, 6.644, 9.276], [4.089, 3.741, 2.405], [0.538, 9.559, 1.123], [3.222, 8.385, 7.46], [3.751, 2.317, 7.176], [7.986, 3.587, 6.834], [2.329, 7.516, 5.217], [5.434, 0.764, 6.697], [9.846, 5.788, 9.123], [8.181, 1.033, 3.331], [2.003, 2.442, 10.194], [8.873, 6.157, 6.582], [6.0, 10.296, 0.391], [3.426, 0.601, 4.992], [9.617, 0.463, 7.504]], "Si": [[7.045, 3.465, 8.228], [1.223, 0.238, 1.96], [7.265, 1.8, 2.334], [5.64, 8.706, 0.053], [3.224, 7.175, 0.177], [10.358, 5.875, 7.574], [7.838, 7.062, 1.549], [4.925, 1.506, 8.126], [1.792, 0.278, 4.993], [2.849, 4.801, 2.222], [9.07, 9.749, 8.346], [4.377, 1.643, 5.79], [0.888, 2.899, 0.783], [2.663, 0.881, 10.155], [5.297, 2.977, 3.134], [8.565, 7.772, 5.991], [7.891, 4.841, 2.776], [6.329, 6.692, 4.344], [0.9, 9.156, 10.073], [9.119, 4.796, 10.236], [5.312, 5.373, 6.647], [1.864, 8.203, 6.609], [6.998, 0.815, 10.102], [8.078, 4.762, 5.656], [3.351, 6.336, 4.743], [4.46, 7.687, 8.222]], "Sr": [[0.72, 3.891, 4.55], [4.313, 9.838, 2.774], [0.414, 7.73, 3.025], [9.283, 0.145, 5.113], [0.795, 2.053, 7.864]]}}, "run_times": ["a learned potential's quench at 7 K/ps in LAMMPS, 4 melts to a run, 4 runs (401 to 403 atoms): 2,801 to 2,922 s each on 4 vCPUs (Intel Xeon).", "a learned potential's quench of 6 small cells in LAMMPS (80 atoms): 290 s on 4 vCPUs (AMD EPYC).", "r²SCAN relaxation, 6 runs (80 to 85 atoms): 35 to 86 s each on 16 vCPUs (Intel Xeon).", "r²SCAN single point, 6 runs (80 to 85 atoms): 8 to 16 s each on 16 vCPUs (Intel Xeon).", "HSE06 single point, 6 runs (80 to 85 atoms): 19 to 34 s each on 16 vCPUs (Intel Xeon)."]}